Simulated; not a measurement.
{"series": "Ir clusters on β-Si₃N₄(10-10) with 4.5 NH₂ and 4.5 NH per nm²", "what_changes": "the number of atoms", "about": "These values are gathered from the members' own records, and the series may have further members that aren't given here. A pair of members is compared in the methods that have both. The methods disagree on it if two put it in opposite orders, each by more than any stated margin, and it's otherwise too close to tell if one is within that margin. Signs are counted likewise. A percentage is null where the mean size is within the margin. Agreement between methods doesn't show that they're right.", "quantities": [{"quantity": "binding of the last atom, against a lone adatom, in eV", "methods_and_checks": ["Slab DFT in our DFT code, on the lowest flat and heaped clusters that a search with learned potentials and DFT found. Each semilocal method relaxed those, and any hybrid's or VASP's values are single points. A positive binding is a gain. One that breaks or much stretches a bond of the slab counts as reacted, and is used only where no other was found, or where most clusters react. A cluster is heaped if an atom sits on top of others, or stands over 1.2 Å above one and clearly further from the slab, so an upright one counts. Any other is called flat, and can be tilted, puckered or even three-dimensional. Either may be a saddle. This method missed our own marks against measurements. In r²SCAN+rVV10, dimers' binding on metals had a median error of 47% (0.09 eV; always guessing the measured median gives 34%), too strong in 6 of 14, with the right sign in 10 of 11 changes over 0.1 eV. Lone atoms' binding, nearly all on metals, had a median error of 26% (0.53 eV; always guessing the measured median gives 15%), too strong in 21 of 26, with the right sign in 48 of 62 changes over 0.1 eV. Whether the flat cluster of six is the lower gave the observed wetting in 50 of 59 pairs, and wrongly said 'wets' in 9 and 'does not wet' in 0, while guessing that metals alone are wetted gets 50. No nitride, silica or passivated face was among these. The search can miss a form's lowest cluster, and the slab, its mesh or a sheet's cell can be too small. A search of twice the effort from another seed, on 25 random pairs whose surface mostly stays intact, ended over 0.1 eV lower for 8 of 129 structures and as much higher for 1 (by at most 1.2 eV, or 11% of that one's binding against free atoms). It found 6 forms that the first hadn't, and missed 3. With a denser mesh (and a metal one layer thicker) or a wider sheet, the binding per atom of 12 clusters of four against free atoms moved by at most 0.09 eV (2%). Heaped less flat moved by at most 0.11 eV (10% of its mean size), but for one case whose new search missed the lowest heap, by 2.0 eV."], "members": [{"member": "2 atoms", "note": "A reacted structure lies 1.0 eV lower in r²SCAN+rVV10. Its own record lists doubts.", "r²SCAN+rVV10": 1.95, "PBEsol": 1.41, "rev-vdW-DF2": 2.16, "HSE06+D3(BJ)": 1.44}, {"member": "3 atoms", "note": "A reacted structure lies 0.5 eV lower in r²SCAN+rVV10. Its own record lists doubts.", "r²SCAN+rVV10": 3.02, "PBEsol": 2.86}, {"member": "4 atoms", "note": "Its own record lists doubts.", "r²SCAN+rVV10": 2.86, "PBEsol": 3.31}, {"member": "5 atoms", "note": "Its flat form's atoms differ in height by 0.8 Å, so that form isn't a level layer. A reacted structure lies 0.8 eV lower in r²SCAN+rVV10. Its own record lists doubts.", "r²SCAN+rVV10": 3.01, "PBEsol": 2.02, "rev-vdW-DF2": 2.69}, {"member": "6 atoms", "note": "Its flat form's atoms differ in height by 1.1 Å, so that form isn't a level layer. Its heaped form reaches 1.5 Å deeper than the flat one, into the surface or a hollow of it, and so isn't a mound on top. Its own record lists doubts.", "r²SCAN+rVV10": 2.89, "PBEsol": 3.29, "rev-vdW-DF2": 3.22}], "agreement": {"margin": 0.05, "all methods": {"on_each_member's_sign": {"agree": 5, "disagree": 0}, "on_each_pair's_order": {"agree": 4, "disagree": 4, "too_close_to_tell": 2}}, "PBEsol against r²SCAN+rVV10": {"on_each_member's_sign": {"agree": 5, "disagree": 0}, "on_each_pair's_order": {"agree": 4, "disagree": 4, "too_close_to_tell": 2}, "mean_difference": -0.168, "mean_absolute_difference_as_percent_of_the_mean_size": 18.5, "mean_absolute_difference_in_changes_between_members_as_percent_of_their_mean_size": 166.8}, "rev-vdW-DF2 against r²SCAN+rVV10": {"on_each_member's_sign": {"agree": 3, "disagree": 0}, "on_each_pair's_order": {"agree": 2, "disagree": 1}, "mean_difference": 0.0733, "mean_absolute_difference_as_percent_of_the_mean_size": 11.0, "mean_absolute_difference_in_changes_between_members_as_percent_of_their_mean_size": 61.3}}}, {"quantity": "energy per atom over the bulk metal, in eV", "methods_and_checks": ["Slab DFT in our DFT code, on the lowest flat and heaped clusters that a search with learned potentials and DFT found. Each semilocal method relaxed those, and any hybrid's or VASP's values are single points. A positive binding is a gain. One that breaks or much stretches a bond of the slab counts as reacted, and is used only where no other was found, or where most clusters react. A cluster is heaped if an atom sits on top of others, or stands over 1.2 Å above one and clearly further from the slab, so an upright one counts. Any other is called flat, and can be tilted, puckered or even three-dimensional. Either may be a saddle. This method missed our own marks against measurements. In r²SCAN+rVV10, dimers' binding on metals had a median error of 47% (0.09 eV; always guessing the measured median gives 34%), too strong in 6 of 14, with the right sign in 10 of 11 changes over 0.1 eV. Lone atoms' binding, nearly all on metals, had a median error of 26% (0.53 eV; always guessing the measured median gives 15%), too strong in 21 of 26, with the right sign in 48 of 62 changes over 0.1 eV. Whether the flat cluster of six is the lower gave the observed wetting in 50 of 59 pairs, and wrongly said 'wets' in 9 and 'does not wet' in 0, while guessing that metals alone are wetted gets 50. No nitride, silica or passivated face was among these. The search can miss a form's lowest cluster, and the slab, its mesh or a sheet's cell can be too small. A search of twice the effort from another seed, on 25 random pairs whose surface mostly stays intact, ended over 0.1 eV lower for 8 of 129 structures and as much higher for 1 (by at most 1.2 eV, or 11% of that one's binding against free atoms). It found 6 forms that the first hadn't, and missed 3. With a denser mesh (and a metal one layer thicker) or a wider sheet, the binding per atom of 12 clusters of four against free atoms moved by at most 0.09 eV (2%). Heaped less flat moved by at most 0.11 eV (10% of its mean size), but for one case whose new search missed the lowest heap, by 2.0 eV."], "members": [{"member": "2 atoms", "note": "A reacted structure lies 1.0 eV lower in r²SCAN+rVV10. Its own record lists doubts.", "r²SCAN+rVV10": 4.11, "PBEsol": 4.22, "rev-vdW-DF2": 3.92}, {"member": "3 atoms", "note": "A reacted structure lies 0.5 eV lower in r²SCAN+rVV10. Its own record lists doubts.", "r²SCAN+rVV10": 3.43, "PBEsol": 3.5}, {"member": "4 atoms", "note": "Its own record lists doubts.", "r²SCAN+rVV10": 3.13, "PBEsol": 3.03, "rev-vdW-DF2": 2.94}, {"member": "5 atoms", "note": "Its flat form's atoms differ in height by 0.8 Å, so that form isn't a level layer. A reacted structure lies 0.8 eV lower in r²SCAN+rVV10. Its own record lists doubts.", "r²SCAN+rVV10": 2.92, "PBEsol": 3.0, "rev-vdW-DF2": 2.81}, {"member": "6 atoms", "note": "Its flat form's atoms differ in height by 1.1 Å, so that form isn't a level layer. Its heaped form reaches 1.5 Å deeper than the flat one, into the surface or a hollow of it, and so isn't a mound on top. Its own record lists doubts.", "r²SCAN+rVV10": 2.8, "PBEsol": 2.77, "rev-vdW-DF2": 2.64}], "agreement": {"margin": 0.04, "all methods": {"on_each_member's_sign": {"agree": 5, "disagree": 0}, "on_each_pair's_order": {"agree": 9, "disagree": 0, "too_close_to_tell": 1}}, "PBEsol against r²SCAN+rVV10": {"on_each_member's_sign": {"agree": 5, "disagree": 0}, "on_each_pair's_order": {"agree": 9, "disagree": 0, "too_close_to_tell": 1}, "mean_difference": 0.026, "mean_absolute_difference_as_percent_of_the_mean_size": 2.4, "mean_absolute_difference_in_changes_between_members_as_percent_of_their_mean_size": 16.9}, "rev-vdW-DF2 against r²SCAN+rVV10": {"on_each_member's_sign": {"agree": 4, "disagree": 0}, "on_each_pair's_order": {"agree": 6, "disagree": 0}, "mean_difference": -0.162, "mean_absolute_difference_as_percent_of_the_mean_size": 5.0, "mean_absolute_difference_in_changes_between_members_as_percent_of_their_mean_size": 6.5}}}, {"quantity": "heaped less flat, for the whole cluster (positive if flat is lower), in eV", "methods_and_checks": ["Slab DFT in our DFT code, on the lowest flat and heaped clusters that a search with learned potentials and DFT found. Each semilocal method relaxed those, and any hybrid's or VASP's values are single points. A positive binding is a gain. One that breaks or much stretches a bond of the slab counts as reacted, and is used only where no other was found, or where most clusters react. A cluster is heaped if an atom sits on top of others, or stands over 1.2 Å above one and clearly further from the slab, so an upright one counts. Any other is called flat, and can be tilted, puckered or even three-dimensional. Either may be a saddle. This method missed our own marks against measurements. In r²SCAN+rVV10, dimers' binding on metals had a median error of 47% (0.09 eV; always guessing the measured median gives 34%), too strong in 6 of 14, with the right sign in 10 of 11 changes over 0.1 eV. Lone atoms' binding, nearly all on metals, had a median error of 26% (0.53 eV; always guessing the measured median gives 15%), too strong in 21 of 26, with the right sign in 48 of 62 changes over 0.1 eV. Whether the flat cluster of six is the lower gave the observed wetting in 50 of 59 pairs, and wrongly said 'wets' in 9 and 'does not wet' in 0, while guessing that metals alone are wetted gets 50. No nitride, silica or passivated face was among these. The search can miss a form's lowest cluster, and the slab, its mesh or a sheet's cell can be too small. A search of twice the effort from another seed, on 25 random pairs whose surface mostly stays intact, ended over 0.1 eV lower for 8 of 129 structures and as much higher for 1 (by at most 1.2 eV, or 11% of that one's binding against free atoms). It found 6 forms that the first hadn't, and missed 3. With a denser mesh (and a metal one layer thicker) or a wider sheet, the binding per atom of 12 clusters of four against free atoms moved by at most 0.09 eV (2%). Heaped less flat moved by at most 0.11 eV (10% of its mean size), but for one case whose new search missed the lowest heap, by 2.0 eV."], "members": [{"member": "3 atoms", "note": "A reacted structure lies 0.5 eV lower in r²SCAN+rVV10. Its own record lists doubts.", "r²SCAN+rVV10": 0.13, "PBEsol": 0.25}, {"member": "5 atoms", "note": "Its flat form's atoms differ in height by 0.8 Å, so that form isn't a level layer. A reacted structure lies 0.8 eV lower in r²SCAN+rVV10. Its own record lists doubts.", "r²SCAN+rVV10": -0.53, "PBEsol": -0.74, "rev-vdW-DF2": -0.49}, {"member": "6 atoms", "note": "Its flat form's atoms differ in height by 1.1 Å, so that form isn't a level layer. Its heaped form reaches 1.5 Å deeper than the flat one, into the surface or a hollow of it, and so isn't a mound on top. Its own record lists doubts.", "r²SCAN+rVV10": -0.39, "PBEsol": -0.82, "rev-vdW-DF2": -0.3, "HSE06+D3(BJ)": -1.06}], "agreement": {"margin": 0.05, "all methods": {"on_each_member's_sign": {"agree": 3, "disagree": 0}, "on_each_pair's_order": {"agree": 2, "disagree": 1}}, "PBEsol against r²SCAN+rVV10": {"on_each_member's_sign": {"agree": 3, "disagree": 0}, "on_each_pair's_order": {"agree": 2, "disagree": 1}, "mean_difference": -0.173, "mean_absolute_difference_as_percent_of_the_mean_size": 72.4, "mean_absolute_difference_in_changes_between_members_as_percent_of_their_mean_size": 83.3}, "rev-vdW-DF2 against r²SCAN+rVV10": {"on_each_member's_sign": {"agree": 2, "disagree": 0}, "on_each_pair's_order": {"agree": 1, "disagree": 0}, "mean_difference": 0.065, "mean_absolute_difference_as_percent_of_the_mean_size": 14.1, "mean_absolute_difference_in_changes_between_members_as_percent_of_their_mean_size": 35.7}}}]}